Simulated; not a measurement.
{"material": "Fm-3m CeO₂(110) on Pnma LaGaO₃(001)", "family": "junctions of semiconductors and insulators", "design": {"substrate": "LaGaO3", "film": "CeO2", "fit": 1}, "method": "One abrupt interface between two stoichiometric slabs in vacuum, at 0 K, with the film strained to the substrate. Indices are on the axes of each space group's standard setting. Each crystal was relaxed beforehand in r²SCAN+rVV10 in VASP. The learned potential PET-MAD ranked its faces and endings, and with D3 chose the arrangement, and but for magnetic metals and some other magnets set the film's thinning and inner displacements and each slab's far face, which DFT holds as they are. r²SCAN+rVV10 in our DFT code (PAW, 480 eV, dipole correction) relaxed up to 6 Å on each side of the interface, and the same atoms of each slab alone, for up to three pairs of endings. The values are those of the pair with the highest work of separation less the cost of its two cuts, which is the potential's less what the bare slabs gain in DFT. Band edges are those of the unstrained bulk crystals in HSE06, plus any spin–orbit shift from r²SCAN in VASP, lined up by the atoms' potentials in each slab's middle, and followed to the interface along any field there.", "check_against_measurements": {"summary": "The valence offsets were compared with published measurements on 103 pairs, whatever face was measured, and the conduction offsets on 40, many of them derived from measured gaps. They were 0.91 and 0.93 eV off (root mean square). Half of the valence offsets were within 0.38 eV, but 19 missed by over 1 eV, and the worst by 3.9 eV. Sorted afterwards, those with a face that is said to be made neutral by a partly filled plane, or with a warning of a field, did no better than predicting no change, and those with a gap of over 6 eV were about 1.2 eV off. The work and the dipole are unchecked. About a fifth of the library was added after this comparison: most of its magnets, ordered alloys and semimetals, every crystal of over 24 atoms, and those with Pr, Nd or a noble gas.", "properties": {"valence offset": {"bar": "missed, with a mean error in a change of 0.92 eV, against a bar of 0.35 and 1.76 for predicting no change", "least_change_taken_as_resolved": "0.95 eV"}, "conduction offset": {"bar": "missed, with a mean error in a change of 0.70 eV, against a bar of 0.35 and 1.42 for predicting no change", "least_change_taken_as_resolved": "0.95 eV"}}}, "warnings": ["Nothing tests how far the two crystals would react in time, or whether this interface could be grown. Other faces, endings or oxygen contents can give very different values."], "caution": "Some of these results are doubtful; see the notes after them.", "substrate": {"formula": "LaGaO3", "space_group": "Pnma", "lattice_lengths_A": [5.491, 7.771, 5.51], "face": "(001)", "cells_in_the_ending": 1, "outer_planes_before_relaxing": "O₂, O at 0.9 Å, La₂Ga₂ at 1.2 Å, O at 1.6 Å (the cut goes through a plane of O₄, and leaves it partly filled, with O₂)", "on_the_relaxed_bare_face": "each element's outermost atom lies at a depth of 0.0 Å for O, 0.9 Å for La and 1.0 Å for Ga", "hse06_gap_eV": 5.5, "r2scan_rvv10_gap_without_spin_orbit_coupling_eV": 4.46, "spin_orbit_coupling_included": true, "bare_ionisation_energy_eV": 7.47, "bare_electron_affinity_eV": 1.97}, "film": {"formula": "CeO2", "space_group": "Fm-3m", "lattice_lengths_A": [5.422, 5.422, 5.422], "face": "(110)", "cells_in_the_ending": 1, "outer_planes_before_relaxing": "CeO₂, CeO₂ at 1.9 Å", "on_the_relaxed_bare_face": "each element's outermost atom lies at a depth of 0.0 Å for O and 0.1 Å for Ce", "note": "The lattice lengths are the unstrained crystal's, and the bare levels the strained film's.", "hse06_gap_eV": 3.48, "r2scan_rvv10_gap_without_spin_orbit_coupling_eV": 2.23, "spin_orbit_coupling_included": true, "bare_ionisation_energy_eV": 6.13, "bare_electron_affinity_eV": 2.65}, "fit": "2 cells of CeO₂(110) on 1 of LaGaO₃(001), with [001] along [100], in 42.7 Å² and 130 atoms; the film is strained by +1.3% and +1.3% in the plane and −1.1% along its normal", "values": {"valence_offset_eV": -0.19, "conduction_offset_eV": -2.22, "work_of_separation_J_per_m2": 1.52, "shortest_distance_across_A": 2.29, "interface_dipole_eV": -1.54, "alignment": "staggered (type II), with the lower conduction edge in CeO₂ and the higher valence edge in LaGaO₃"}, "standard_errors": {}, "definitions": {"valence_offset_eV": "The film's valence edge less the substrate's.", "conduction_offset_eV": "The film's conduction edge less the substrate's.", "work_of_separation_J_per_m2": "The energy to part the interface into two relaxed slabs, with the film still strained.", "shortest_distance_across_A": "The shortest distance between an atom of the substrate and one of the film.", "interface_dipole_eV": "How far joining raises the film's levels against the substrate's, from where a common vacuum level puts them."}, "search": ["the learned potential PET-MAD, with D3's dispersion, relaxed 32 placings of 2 pairs of endings, and has a work of separation of 1.75 J/m² for this one", "LaGaO₃ ends, before relaxing and in one cell of its face, in O₂, O at 0.9 Å, La₂Ga₂ at 1.2 Å, O at 1.6 Å (the cut goes through a plane of O₄, and leaves it partly filled, with O₂)", "CeO₂ ends, before relaxing and in one cell of its face, in CeO₂, CeO₂ at 1.9 Å"], "other_endings": ["in the same DFT with LaGaO₃ ending in O₂, O at 1.1 Å, La₂Ga₂ at 1.5 Å, O at 1.9 Å (the cut goes through a plane of O₄, and leaves it partly filled, with O₂), which ranks 0.14 J/m² behind: valence offset +0.10 eV, conduction offset −1.92 eV, dipole −1.39 eV and work of separation 1.38 J/m², with a bare ionisation energy of 7.62 eV for LaGaO₃ and Ce–O nearest across (its joined cell's furthest atom, of O, moved 0.94 Å)"], "bonding": "shortest distance across 2.29 Å (Ce–O, the film's atom first); contacts within 1.17 times their covalent radii and 0.7 Å of both atoms' shortest: Ce–O 4.7 per nm² at 2.29–2.30 Å, O–La 9.4 per nm² at 2.52–3.17 Å", "structure": {"cell_A": [[5.491, 0.0, 0.0], [0.0, 7.771, 0.0], [0.0, 0.0, 50.4]], "symbols": "O O O La Ga Ga La O O O O O O La Ga Ga La O O O O O O La Ga Ga La O O O O O O La Ga Ga La O O O O O O La Ga Ga La O O O O O O La Ga Ga La O O O O O O La Ga Ga La O O O Ce O O Ce O O Ce O O Ce O O Ce O O Ce O O Ce O O Ce O O Ce O O Ce O O Ce O O Ce O O Ce O O Ce O O Ce O O Ce O O Ce O O Ce O O Ce O O Ce O O", "substrate_atoms": 70, "positions_from_the_learned_potential_A": [[4.54, 3.84, 6.55], [4.55, 0.04, 6.55], [2.49, 5.83, 7.16], [0.05, 1.95, 7.47], [2.94, 7.71, 7.56], [2.94, 3.96, 7.56], [5.48, 5.83, 7.47], [2.63, 1.94, 7.62], [1.28, 4.03, 8.71], [1.28, 7.63, 8.71], [3.95, 4.17, 9.16], [3.95, 7.48, 9.16], [5.37, 1.94, 9.88], [2.6, 5.83, 10.25], [0.01, 0.01, 10.27], [0.01, 3.87, 10.27], [2.82, 1.94, 10.24], [0.13, 5.83, 10.61], [1.51, 3.58, 11.51], [1.51, 0.3, 11.51], [4.26, 3.6, 11.8], [4.26, 0.29, 11.8], [2.8, 5.83, 12.65], [0.12, 1.94, 13.0], [2.75, 0.0, 13.03], [2.75, 3.89, 13.03], [5.37, 5.83, 13.06], [2.7, 1.94, 13.41], [1.23, 4.17, 14.26], [1.23, 7.48, 14.26], [3.97, 4.17, 14.55], [3.97, 7.48, 14.55], [5.44, 1.94, 15.4], [2.62, 5.83, 15.76], [0.0, 0.0, 15.79], [0.0, 3.89, 15.79], [2.87, 1.94, 15.81], [0.05, 5.83, 16.17], [1.52, 3.6, 17.02], [1.52, 0.29, 17.02], [4.26, 3.6, 17.31], [4.26, 0.29, 17.31], [2.8, 5.83, 18.16], [0.12, 1.94, 18.51], [2.75, 0.0, 18.54], [2.75, 3.89, 18.54], [5.37, 5.83, 18.57], [2.7, 1.94, 18.92], [1.18, 4.17, 19.68], [1.18, 7.49, 19.68], [3.99, 4.13, 20.09], [3.99, 7.53, 20.09], [5.43, 1.94, 20.95], [2.6, 5.83, 21.18], [0.02, 7.76, 21.37], [0.02, 3.9, 21.37], [2.98, 1.94, 21.27], [0.05, 5.83, 21.71], [1.74, 3.72, 22.19], [1.74, 0.16, 22.19], [4.5, 3.67, 23.12], [4.5, 0.22, 23.12], [2.93, 5.83, 23.68], [5.44, 1.94, 24.77], [2.68, 0.05, 23.76], [2.68, 3.84, 23.75], [5.34, 5.83, 24.4], [2.77, 1.95, 24.16], [1.27, 4.0, 25.02], [1.27, 7.66, 25.02], [5.2, 5.84, 43.72], [1.01, 3.89, 43.85], [3.92, 0.01, 43.85], [2.45, 3.9, 42.13], [3.83, 5.84, 42.01], [1.07, 5.84, 42.0], [5.2, 5.84, 40.06], [1.08, 3.89, 40.11], [3.84, 3.89, 40.11], [2.46, 0.01, 38.23], [3.83, 5.84, 38.23], [1.09, 5.84, 38.23], [5.2, 5.84, 36.33], [1.08, 0.01, 36.33], [3.83, 3.9, 36.33], [2.46, 3.9, 34.44], [3.83, 5.84, 34.44], [1.09, 5.84, 34.44], [5.2, 5.84, 32.54], [1.08, 3.89, 32.54], [3.83, 0.01, 32.54], [2.45, 3.9, 30.69], [3.82, 5.84, 30.66], [1.08, 5.83, 30.64], [5.21, 5.84, 28.71], [1.06, 3.87, 28.79], [3.82, 3.93, 28.74], [2.42, 3.91, 27.0], [3.89, 5.85, 26.6], [1.19, 5.83, 27.05], [5.2, 1.95, 43.72], [1.01, 0.0, 43.85], [3.92, 3.9, 43.85], [2.45, 0.01, 42.13], [3.83, 1.95, 42.01], [1.07, 1.95, 42.0], [5.2, 1.96, 40.06], [1.08, 0.01, 40.11], [3.84, 0.01, 40.11], [2.46, 3.9, 38.23], [3.83, 1.95, 38.23], [1.09, 1.95, 38.23], [5.2, 1.95, 36.33], [1.08, 3.89, 36.33], [3.83, 0.01, 36.33], [2.46, 0.01, 34.44], [3.83, 1.95, 34.44], [1.09, 1.95, 34.44], [5.2, 1.95, 32.54], [1.08, 0.01, 32.54], [3.83, 3.9, 32.54], [2.46, 0.01, 30.69], [3.82, 1.95, 30.63], [1.09, 1.95, 30.67], [5.2, 1.95, 28.71], [1.06, 0.02, 28.79], [3.82, 7.75, 28.74], [2.42, 7.74, 27.0], [3.97, 1.96, 26.78], [1.2, 1.95, 26.94]], "relaxed_positions_A": [[4.54, 3.84, 6.55], [4.55, 0.04, 6.55], [2.49, 5.83, 7.16], [0.05, 1.95, 7.47], [2.94, 7.71, 7.56], [2.94, 3.96, 7.56], [5.48, 5.83, 7.47], [2.63, 1.94, 7.62], [1.28, 4.03, 8.71], [1.28, 7.63, 8.71], [3.95, 4.17, 9.16], [3.95, 7.48, 9.16], [5.37, 1.94, 9.88], [2.6, 5.83, 10.25], [0.01, 0.01, 10.27], [0.01, 3.87, 10.27], [2.82, 1.94, 10.24], [0.13, 5.83, 10.61], [1.51, 3.58, 11.51], [1.51, 0.3, 11.51], [4.26, 3.6, 11.8], [4.26, 0.29, 11.8], [2.8, 5.83, 12.65], [0.12, 1.94, 13.0], [2.75, 0.0, 13.03], [2.75, 3.89, 13.03], [5.37, 5.83, 13.06], [2.7, 1.94, 13.41], [1.23, 4.17, 14.26], [1.23, 7.48, 14.26], [3.97, 4.17, 14.55], [3.97, 7.48, 14.55], [5.44, 1.94, 15.4], [2.62, 5.83, 15.76], [0.0, 0.0, 15.79], [0.0, 3.89, 15.79], [2.87, 1.94, 15.81], [0.05, 5.83, 16.17], [1.52, 3.6, 17.02], [1.52, 0.29, 17.02], [4.26, 3.6, 17.31], [4.26, 0.29, 17.31], [2.8, 5.83, 18.16], [0.12, 1.94, 18.51], [2.75, 0.0, 18.54], [2.75, 3.89, 18.54], [5.37, 5.83, 18.57], [2.7, 1.94, 18.92], [1.19, 4.17, 19.71], [1.19, 7.49, 19.71], [3.98, 4.13, 20.11], [3.98, 7.53, 20.11], [5.43, 1.94, 20.96], [2.6, 5.83, 21.2], [0.03, 7.77, 21.37], [0.03, 3.89, 21.37], [2.96, 1.94, 21.26], [0.04, 5.83, 21.74], [1.73, 3.72, 22.24], [1.73, 0.17, 22.23], [4.5, 3.65, 23.14], [4.5, 0.23, 23.14], [2.93, 5.83, 23.71], [5.47, 1.94, 24.79], [2.68, 0.06, 23.79], [2.68, 3.83, 23.79], [5.36, 5.83, 24.29], [2.76, 1.94, 24.26], [1.27, 4.01, 25.06], [1.27, 7.65, 25.06], [5.19, 5.84, 43.78], [1.0, 3.88, 43.9], [3.91, 0.01, 43.91], [2.45, 3.89, 42.19], [3.82, 5.83, 42.07], [1.06, 5.83, 42.06], [5.19, 5.84, 40.12], [1.07, 3.89, 40.17], [3.83, 3.89, 40.17], [2.45, 0.01, 38.29], [3.82, 5.83, 38.29], [1.08, 5.83, 38.29], [5.19, 5.83, 36.39], [1.07, 0.0, 36.39], [3.82, 3.89, 36.39], [2.45, 3.89, 34.49], [3.82, 5.83, 34.5], [1.08, 5.83, 34.5], [5.19, 5.83, 32.6], [1.07, 3.89, 32.6], [3.82, 0.0, 32.6], [2.45, 3.89, 30.73], [3.82, 5.83, 30.71], [1.08, 5.83, 30.7], [5.21, 5.83, 28.75], [1.05, 3.86, 28.84], [3.81, 3.93, 28.79], [2.43, 3.91, 27.04], [3.91, 5.84, 26.65], [1.25, 5.83, 27.15], [5.19, 1.95, 43.78], [1.0, -0.0, 43.9], [3.91, 3.89, 43.91], [2.45, 0.01, 42.19], [3.82, 1.95, 42.07], [1.06, 1.95, 42.06], [5.19, 1.95, 40.12], [1.07, 0.0, 40.17], [3.83, 0.0, 40.17], [2.45, 3.89, 38.29], [3.82, 1.95, 38.29], [1.08, 1.95, 38.29], [5.19, 1.95, 36.39], [1.07, 3.89, 36.39], [3.82, 0.0, 36.39], [2.45, 0.01, 34.49], [3.82, 1.95, 34.5], [1.08, 1.95, 34.5], [5.19, 1.95, 32.6], [1.07, 0.0, 32.6], [3.82, 3.89, 32.6], [2.45, 0.0, 30.73], [3.82, 1.95, 30.69], [1.09, 1.95, 30.73], [5.21, 1.95, 28.76], [1.05, 0.04, 28.84], [3.81, 7.74, 28.79], [2.43, 7.75, 27.04], [3.99, 1.95, 26.82], [1.22, 1.95, 26.99]], "largest_force_eV_per_A": 0.07}, "notes_on_the_results": {"warnings": ["LaGaO₃'s bare levels, and so the dipole, are those of its partly filled plane, and may be far from a real surface's. So may the line-up, where the crystals hardly bond."]}, "run_times": ["structure search with the learned potential PET-MAD and D3 (130 atoms): 363 s on 16 vCPUs (AMD EPYC).", "r²SCAN+rVV10 potentials and edges of a bulk crystal in our DFT code (20 atoms): 6 s on 16 vCPUs (AMD EPYC).", "HSE06 band edges of a bulk crystal in our DFT code (20 atoms): 12 s on 60 vCPUs (AMD EPYC).", "r²SCAN+rVV10 potentials and edges of a bulk crystal in our DFT code (3 atoms): 14 s on 16 vCPUs (AMD EPYC).", "HSE06 band edges of a bulk crystal in our DFT code (3 atoms): 74 s on 16 vCPUs (AMD EPYC).", "r²SCAN+rVV10 relaxation of a slab in our DFT code, 5 runs (60 to 130 atoms): 580 to 4,288 s each on 16 vCPUs (AMD EPYC, Intel Xeon).", "r²SCAN+rVV10 single point of a slab in our DFT code, 3 runs (60 to 130 atoms): 242 to 2,525 s each on 16 vCPUs (AMD EPYC).", "r²SCAN+rVV10 relaxation of a slab in our DFT code, 2 runs (70 atoms): 61 to 81 s each on 16 vCPUs (AMD EPYC).", "r²SCAN+rVV10 single point of a slab in our DFT code, 2 runs (70 atoms): 43 to 49 s each on 16 vCPUs (AMD EPYC)."]}